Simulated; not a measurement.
{"formula": "Ba5Mg2Sb5F", "space_group": "Cmcm", "property": "orbital make-up of the electronic states", "method": {"name": "r²SCAN+rVV10, with Löwdin's projections of the states", "program": "our DFT code", "known_error": "In our tests on 61 crystals, our DFT code and VASP agreed within 0.05 eV on a centre and 1 point on a share nine times in ten, but another choice of orbitals often changes a share by 10 to 60% of itself, and typically moves a centre by 0.1 eV, or by 0.3 for an early metal's d and 0.7 for a metal's p."}, "notes": ["Our DFT code projects the states on free atoms' orbitals, made orthogonal by Löwdin's method, and our own script averages over energy, so counts and shares are approximate.", "A shell's centre is the mean energy of the middle 80% of its filled states, over all its element's atoms, and its marks are the means around their 10% and 90% points. Its count includes its share of the bonds, so a formally empty shell has one too.", "What a shell has below the lowest energy that is counted, as in the 2s bands of N, O and F, is left out, so its count can be short.", "Energies are from the valence-band top, and states are counted down to −12 eV, or −17 for Ba 5p and Sb 5s. A shell may have gaps between its marks, so its centre is a mean and needn't be a level. Weight in a distant band can pull a mark far out, and the centre too.", "The shares of the highest filled and the lowest empty state are means over any states that are degenerate with them. Those within 0.3 eV can differ, since a flatter band nearby can outweigh that state.", "The rest of the states lies in shells that aren't named, such as most elements' outer s, or in no orbital, as between the atoms. Most metals' empty p shells aren't projected on, so their neighbours' counts and shares take in part of that weight.", "The empty d shell of Ba is projected on for the shares, and not for the counts.", "The d shell of Ba is wide enough to take in part of the neighbours' states, so its weight in the filled states can be too high.", "These states are calculated without spin–orbit coupling, which would split Ba 5p and Sb 5p, and could mix or swap the make-up of the band edges."], "caution": "The crystal's structure or ground state is in some doubt; see the notes after the results.", "values": {"filled_shells": {"Ba 5p": {"electrons_per_atom": 6.0, "centre_eV": -13.53, "lower_mark_eV": -14.0, "upper_mark_eV": -13.1}, "Sb 5s": {"electrons_per_atom": 1.8, "centre_eV": -8.46, "lower_mark_eV": -9.9, "upper_mark_eV": -7.1}, "Sb 5p": {"electrons_per_atom": 4.6, "centre_eV": -1.58, "lower_mark_eV": -3.1, "upper_mark_eV": -0.7}, "F 2p": {"electrons_per_atom": 5.7, "centre_eV": -5.93, "lower_mark_eV": -6.1, "upper_mark_eV": -5.8}}, "shares_within_0.3_eV_of_the_valence_band_top_percent": {"Sb 5p": 79, "Ba 5d": 16, "the rest": 4}, "shares_within_0.3_eV_of_the_conduction_band_bottom_percent": {"Ba 5d": 52, "Sb 5p": 34, "Sb 5s": 7, "the rest": 7}, "shares_of_the_highest_filled_state_percent": {"Sb 5p": 81, "Ba 5d": 17, "the rest": 3}, "shares_of_the_lowest_empty_state_percent": {"Ba 5d": 56, "Sb 5p": 30, "Sb 5s": 7, "the rest": 6}}, "structure": {"cell": {"a": 4.954, "b": 23.25, "c": 15.421}, "sites": [["Ba", "4a", 0, 0, 0], ["Ba", "4c", 0, 0.0948, 0.25], ["Ba", "4c", 0, 0.8997, 0.25], ["Ba", "8f", 0, 0.2764, 0.6199], ["Mg", "8f", 0, 0.3657, 0.0894], ["Sb", "4c", 0, 0.293, 0.25], ["Sb", "8f", 0, 0.1493, 0.0052], ["Sb", "8f", 0, 0.4893, 0.1584], ["F", "4c", 0, 0.649, 0.25]], "relaxed_in": "r²SCAN+rVV10", "starting_structure": "a guess, made by putting other elements into another crystal's structure, and relaxing or resizing it with learned potentials"}, "ground_state": {"method": "r²SCAN+rVV10", "program": "our DFT code", "energy_above_hull_meV_per_atom": 0, "magnetic_order": "none"}, "notes_on_the_results": {"notes": ["The highest energy at which Ba 5p holds most of the states is −13.23 eV, and the next band begins 3.20 eV above that.", "The remaining notes are on the crystal's structure and ground state.", "In r²SCAN+rVV10, a gap as narrow as this crystal's is often half the real one, or less.", "Spin–orbit coupling takes the ground state's density of states at the Fermi level from 0.00 to 0.02 per eV per atom."]}, "run_times": {"this_property": ["Our DFT code, r²SCAN+rVV10 single point with density of states, 2 runs (26 atoms, 192 k-points, 576-point k-mesh for the density of states): 4.5 to 5.1 min each on 16 vCPUs (AMD EPYC).", "Of these, the runs added for the analysis of the shells (methods run: r²SCAN+rVV10) used 73 vCPU-minutes.", "Of these, the runs added for the analysis of the band edges (methods run: r²SCAN+rVV10) used 82 vCPU-minutes.", "A calculation may also rest on runs that weren't added for it."]}}